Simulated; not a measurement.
{"formula": "Y2Pt4ZnSn3", "space_group": "P-4m2", "property": "Bader charges", "method": {"name": "r²SCAN, with Bader's analysis of the density", "program": "our DFT code", "known_error": "In our tests on over 100 crystals, our DFT code's and VASP's mean charges of an element differed by 0.01 e in the median, and by about 0.3 e at most, in perchlorates, where our DFT code's match a calculation with all the electrons."}, "notes": ["Sites are numbered by element in the order of the structure's list, and are given only where an element's atoms differ by 0.05 e or more.", "A Bader charge is not an oxidation state: in a salt it's usually smaller, and in an alloy it also counts how the atoms share the space.", "Our own script averages the atoms' charges, and gives any maximum of the density on a bond between two like atoms of a non-metal or metalloid to those atoms.", "Electrons between the atoms, as in an electride, count as an atom's unless the density has a maximum there.", "The values leave out spin–orbit coupling."], "structure": {"cell": {"a": 4.313, "c": 11.162}, "sites": [["Y", "2g", 0, 0.5, 0.2637], ["Pt", "1a", 0, 0, 0], ["Pt", "1b", 0.5, 0.5, 0], ["Pt", "2g", 0, 0.5, 0.635], ["Zn", "1c", 0.5, 0.5, 0.5], ["Sn", "1d", 0, 0, 0.5], ["Sn", "2g", 0, 0.5, 0.8634]], "relaxed_in": "r²SCAN", "starting_structure": "a guess, made by putting other elements into a known structure and scaling its cell"}, "values": {"mean_charges_e": {"Y": 1.82, "Pt": -1.33, "Zn": 0.32, "Sn": 0.46}, "charges_of_unlike_sites_e": {"Pt1": -0.98, "Pt2": -0.99, "Pt3": -1.68}, "mean_basin_volumes_Å3": {"Y": 16.8, "Pt": 25.3, "Zn": 14.1, "Sn": 19.6}}, "ground_state": {"method": "r²SCAN", "program": "our DFT code", "energy_above_hull_meV_per_atom": 123, "magnetic_order": "none"}, "run_times": {"this_property": ["Our DFT code, r²SCAN single point with Bader charges (10 atoms, 384 k-points): 36 s on 4 vCPUs (AMD EPYC)."]}}